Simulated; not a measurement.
{"series": "On chlorides, heavier halides and chlorinated surfaces, a metal atom takes 1 PMe₃", "what_changes": "the surface", "about": "These values are gathered from the members' own records, and the series may have further members that aren't given here. A pair of members is compared in the methods that have both. The methods disagree on it if two put it in opposite orders, each by more than any stated margin, and it's otherwise too close to tell if one is within that margin. Signs are counted likewise. A percentage is null where the mean size is within the margin. Agreement between methods doesn't show that they're right.", "quantities": [{"quantity": "the energy to take up the last ligand, in eV"}, {"quantity": "the energy for the atom to leave with its ligands, in eV"}, {"quantity": "the energy of the whole removal from this site, in eV"}, {"quantity": "the energy of the whole removal from the bulk crystal, in eV", "methods_and_checks": ["A model of a step in thermal atomic layer etching. Materials and reagents are varied systematically, so this pair needn't be a known or workable etch. Each value is the energy of its equation's right side less the left, so a large positive one is a very unfavourable step. What isn't in square brackets is a gas. Each gas is the one written molecule, though some would condense or form dimers, as those of Al and Ga do strongly. Plane-wave PAW DFT, with no zero-point terms. Learned potentials proposed the structures, r²SCAN+rVV10 converged them, and any other method is a single point on those. RPBE has no dispersion term, so can put a state that dispersion binds, as it does a large adsorbed molecule, far too high. This sort of step hasn't been checked against measurements on surfaces. With two or more ligands on the atom, one search alone can miss a far lower form. "], "members": [{"member": "AgCl(100)", "note": "[Ag's share of the crystal] + PMe₃ → AgCl(PMe₃). It doesn't depend on the face. Its own record lists a doubt.", "r²SCAN+rVV10": 0.38, "HSE06-D3(BJ)": 0.47, "rev-vdW-DF2": 0.1, "RPBE": -0.6, "ωB97M-V": 0.56}, {"member": "CuBr(110)", "note": "[Cu's share of the crystal] + PMe₃ → CuBr(PMe₃). It doesn't depend on the face. Its own record lists a doubt.", "r²SCAN+rVV10": 0.01, "HSE06-D3(BJ)": 0.33, "rev-vdW-DF2": -0.13, "RPBE": -0.73, "ωB97M-V": 0.19}, {"member": "CuCl(110)", "note": "[Cu's share of the crystal] + PMe₃ → CuCl(PMe₃). It doesn't depend on the face. Its own record lists a doubt.", "r²SCAN+rVV10": -0.01, "HSE06-D3(BJ)": 0.22, "rev-vdW-DF2": -0.18, "RPBE": -0.8, "ωB97M-V": 0.12}, {"member": "CuCl₂(001)", "note": "[Cu's share of the crystal] + PMe₃ → CuCl₂(PMe₃). It doesn't depend on the face.", "r²SCAN+rVV10": 0.05, "HSE06-D3(BJ)": 0.21, "rev-vdW-DF2": -0.12, "RPBE": -0.82}, {"member": "CuI(110)", "note": "[Cu's share of the crystal] + PMe₃ → CuI(PMe₃). It doesn't depend on the face. Its own record lists a doubt.", "r²SCAN+rVV10": 0.21, "HSE06-D3(BJ)": 0.62, "rev-vdW-DF2": 0.09, "RPBE": -0.54, "ωB97M-V": 0.38}, {"member": "FeCl₂(10-14)", "note": "[Fe's share of the crystal] + PMe₃ → FeCl₂(PMe₃). It doesn't depend on the face. Its own record lists a doubt.", "r²SCAN+rVV10": 0.65, "HSE06-D3(BJ)": 0.84, "rev-vdW-DF2": 0.51, "RPBE": -0.39}, {"member": "LaCl₃(10-10)", "note": "[La's share of the crystal] + PMe₃ → LaCl₃(PMe₃). It doesn't depend on the face.", "r²SCAN+rVV10": 2.21, "HSE06-D3(BJ)": 2.31, "rev-vdW-DF2": 1.99, "RPBE": 0.67, "ωB97M-V": 2.55}, {"member": "MgCl₂(10-14)", "note": "[Mg's share of the crystal] + PMe₃ → MgCl₂(PMe₃). It doesn't depend on the face.", "r²SCAN+rVV10": 1.52, "HSE06-D3(BJ)": 1.56, "rev-vdW-DF2": 1.36, "RPBE": 0.64, "ωB97M-V": 1.61}, {"member": "MnCl₂(10-14)", "note": "[Mn's share of the crystal] + PMe₃ → MnCl₂(PMe₃). It doesn't depend on the face.", "r²SCAN+rVV10": 1.13, "HSE06-D3(BJ)": 1.23, "rev-vdW-DF2": 0.84, "RPBE": 0.05, "ωB97M-V": 1.34}, {"member": "NiCl₂(10-14)", "note": "[Ni's share of the crystal] + PMe₃ → NiCl₂(PMe₃). In r²SCAN+rVV10 another spin of NiCl₂(PMe₃) lies within 0.3 eV, which the other methods didn't calculate and may prefer. The Ni ion's spin changes, on which methods differ much. It doesn't depend on the face. Its own record lists a doubt.", "r²SCAN+rVV10": 0.89, "HSE06-D3(BJ)": 1.15, "rev-vdW-DF2": 0.09, "RPBE": -0.49, "ωB97M-V": 1.3}, {"member": "NiCl₂(10-14) with one added NiCl₂ unit", "note": "[Ni's share of the crystal] + PMe₃ → NiCl₂(PMe₃). In r²SCAN+rVV10 another spin of NiCl₂(PMe₃) lies within 0.3 eV, which the other methods didn't calculate and may prefer. The Ni ion's spin changes, on which methods differ much. It doesn't depend on the face. Its own record lists a doubt.", "r²SCAN+rVV10": 0.89, "HSE06-D3(BJ)": 1.15, "rev-vdW-DF2": 0.09, "RPBE": -0.49, "ωB97M-V": 1.3}, {"member": "α-PdCl₂(110)", "note": "[Pd's share of the crystal] + PMe₃ → PdCl₂(PMe₃). It doesn't depend on the face.", "r²SCAN+rVV10": -0.35, "HSE06-D3(BJ)": -0.23, "rev-vdW-DF2": -0.39, "RPBE": -1.12}, {"member": "δ-ZnCl₂(100)", "note": "[Zn's share of the crystal] + PMe₃ → ZnCl₂(PMe₃). It doesn't depend on the face.", "r²SCAN+rVV10": 0.44, "HSE06-D3(BJ)": 0.48, "rev-vdW-DF2": 0.33, "RPBE": -0.29, "ωB97M-V": 0.54}], "agreement": {"margin": 0.03, "all methods but RPBE": {"on_each_member's_sign": {"agree": 10, "disagree": 3}, "on_each_pair's_order": {"agree": 63, "disagree": 7, "too_close_to_tell": 8}}, "all methods": {"on_each_member's_sign": {"agree": 4, "disagree": 9}, "on_each_pair's_order": {"agree": 61, "disagree": 8, "too_close_to_tell": 9}}, "HSE06-D3(BJ) against r²SCAN+rVV10": {"on_each_member's_sign": {"agree": 11, "disagree": 0, "too_close_to_tell": 2}, "on_each_pair's_order": {"agree": 71, "disagree": 3, "too_close_to_tell": 4}, "mean_difference": 0.178, "mean_absolute_difference_as_percent_of_the_mean_size": 26.5, "mean_absolute_difference_in_changes_between_members_as_percent_of_their_mean_size": 16.2}, "rev-vdW-DF2 against r²SCAN+rVV10": {"on_each_member's_sign": {"agree": 10, "disagree": 1, "too_close_to_tell": 2}, "on_each_pair's_order": {"agree": 66, "disagree": 4, "too_close_to_tell": 8}, "mean_difference": -0.265, "mean_absolute_difference_as_percent_of_the_mean_size": 39.4, "mean_absolute_difference_in_changes_between_members_as_percent_of_their_mean_size": 29.3}, "ωB97M-V against r²SCAN+rVV10": {"on_each_member's_sign": {"agree": 8, "disagree": 0, "too_close_to_tell": 2}, "on_each_pair's_order": {"agree": 42, "disagree": 0, "too_close_to_tell": 3}, "mean_difference": 0.222, "mean_absolute_difference_as_percent_of_the_mean_size": 28.9, "mean_absolute_difference_in_changes_between_members_as_percent_of_their_mean_size": 16.8}, "RPBE against r²SCAN+rVV10": {"on_each_member's_sign": {"agree": 4, "disagree": 7, "too_close_to_tell": 2}, "on_each_pair's_order": {"agree": 67, "disagree": 7, "too_close_to_tell": 4}, "mean_difference": -0.995, "mean_absolute_difference_as_percent_of_the_mean_size": 147.9, "mean_absolute_difference_in_changes_between_members_as_percent_of_their_mean_size": 38.3}}}]}